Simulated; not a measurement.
{"series": "Adsorption of CCTBA on α-Al₂O₃(0001)", "what_changes": "how the surface is ended", "about": "These values are gathered from the members' own records, and the series may have further members that aren't given here. A pair of members is compared in the methods that have both. The methods disagree on it if two put it in opposite orders, each by more than any stated margin, and it's otherwise too close to tell if one is within that margin. Signs are counted likewise. A percentage is null where the mean size is within the margin. Agreement between methods doesn't show that they're right.", "quantities": [{"quantity": "adsorption energy, in eV", "methods_and_checks": ["Plane-wave PAW DFT, with one adsorbate in a periodic slab's cell. A learned potential proposed the poses, r²SCAN+rVV10 relaxed the best, and the other functionals took its lowest structure, which they relaxed again on metals and left as it was elsewhere, so another form may be lower in them. Each value is for the lowest structure found in which the adsorbate stays whole, counted from the clean slab and the free adsorbate, and is negative for binding. A member that reacted in every start, or in effect in its lowest structure, is missing. Reactions weren't searched for and no barrier was calculated, so a member with no remark on a lower product may be only metastable too. Members can also differ in their cell, as each one's coverage shows, and unlike surfaces in their slab's thickness and in how fully they're ended."], "members": [{"member": "bare α-Al₂O₃(0001)", "note": "0.7 per nm²; C bonded to the surface's O at 1.36 Å, with 1 Al–O bond of the slab opened; its class is unchecked against measurements", "r²SCAN+rVV10": -2.2, "rev-vdW-DF2": -1.83, "RPBE-D3": -1.59, "HSE06-D3": -2.33, "ωB97M-V": -2.07}, {"member": "fluorinated α-Al₂O₃(0001), with 15.3 bridging F per nm²", "note": "0.7 per nm²; no bond to the surface; its class is unchecked against measurements", "r²SCAN+rVV10": -0.7, "rev-vdW-DF2": -0.59, "RPBE-D3": -0.71, "HSE06-D3": -0.87, "ωB97M-V": -0.76}, {"member": "hydroxylated α-Al₂O₃(0001), with 15.3 bridging OH per nm²", "note": "0.7 per nm²; hydrogen-bonded; its class is unchecked against measurements", "r²SCAN+rVV10": -1.05, "rev-vdW-DF2": -0.91, "RPBE-D3": -1.09, "HSE06-D3": -1.17, "ωB97M-V": -1.09}], "agreement": {"margin": 0.05, "all methods": {"on_each_member's_sign": {"agree": 3, "disagree": 0}, "on_each_pair's_order": {"agree": 3, "disagree": 0}}, "rev-vdW-DF2 against r²SCAN+rVV10": {"on_each_member's_sign": {"agree": 3, "disagree": 0}, "on_each_pair's_order": {"agree": 3, "disagree": 0}, "mean_difference": 0.207, "mean_absolute_difference_as_percent_of_the_mean_size": 15.7, "mean_absolute_difference_in_changes_between_members_as_percent_of_their_mean_size": 17.3}, "RPBE-D3 against r²SCAN+rVV10": {"on_each_member's_sign": {"agree": 3, "disagree": 0}, "on_each_pair's_order": {"agree": 3, "disagree": 0}, "mean_difference": 0.187, "mean_absolute_difference_as_percent_of_the_mean_size": 16.7, "mean_absolute_difference_in_changes_between_members_as_percent_of_their_mean_size": 43.3}, "HSE06-D3 against r²SCAN+rVV10": {"on_each_member's_sign": {"agree": 3, "disagree": 0}, "on_each_pair's_order": {"agree": 3, "disagree": 0}, "mean_difference": -0.14, "mean_absolute_difference_as_percent_of_the_mean_size": 10.6, "mean_absolute_difference_in_changes_between_members_as_percent_of_their_mean_size": 3.3}, "ωB97M-V against r²SCAN+rVV10": {"on_each_member's_sign": {"agree": 3, "disagree": 0}, "on_each_pair's_order": {"agree": 3, "disagree": 0}, "mean_difference": 0.01, "mean_absolute_difference_as_percent_of_the_mean_size": 5.8, "mean_absolute_difference_in_changes_between_members_as_percent_of_their_mean_size": 12.7}}}]}